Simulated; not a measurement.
{"series": "Wet etching by F⁻, with 3 further water molecules: Ge–OGeH₃, with OH or Cl on the centre", "what_changes": "the number of Cl groups on the centre", "about": "These values are gathered from the members' own records, and the series may have further members that aren't given here. A pair of members is compared in the methods that have both. The methods disagree on it if two put it in opposite orders, each by more than any stated margin, and it's otherwise too close to tell if one is within that margin. Signs are counted likewise. A percentage is null where the mean size is within the margin. Agreement between methods doesn't show that they're right.", "quantities": [{"quantity": "the free-energy barrier at 25 °C, in kJ/mol, as the largest rise from the separate reactants, their complex or an intermediate", "methods_and_checks": ["Each cluster is a free molecule, whose name gives the bond that breaks after a dash, or as atoms 1 and 2 of its SMILES, and one step's rate isn't a film's etch rate. The functionals' values are def2-TZVPD single points by PySCF 2.15.1, in SMD water unless another continuum is named, on B3LYP-D4's structures, which a learned potential proposed, and with B3LYP-D4's vibrations. Any CCSD(T) is Psi4 1.11's DLPNO, with MP2's correction to the basis limit and ωB97M-V's solvation. The separate reactants are the cluster alone, and the etchant with its waters, each at 1 mol/L but for water, which is pure. Every method's barrier is along the path whose top is the lowest found by ωB97M-V, though it may start from a minimum beside that path, and every method's highest free energy is on that same path, which needn't be the lowest by the other methods. These calculations missed their check against measurements. ωB97M-V's barriers are 13 kJ/mol (17%) off on average for molecules in water, and order 49 of 53 clearly different pairs rightly, but its differences are about as far off as the measured ones are large. Against films' etch rates it's 27 kJ/mol (30%) off for Si, Ge and their compounds, and 44 (54%) too low for metals' oxides. It orders only 24 of 35 clear pairs of films rightly, and wrongly makes nitride faster than silica in dilute HF, and Ge slower than Si in H₂O₂."], "members": [{"member": "Ge(OH)₃–OGeH₃", "note": "Associative.", "ωB97M-V": 73.2, "PBE0-D3(BJ)": 71.5, "r²SCAN-D4": 59.9, "LC-ωPBE-D3(BJ)": 80.0, "ωB97M-V in C-PCM": 62.2}, {"member": "GeCl(OH)₂–OGeH₃", "note": "Associative.", "ωB97M-V": 62.5, "PBE0-D3(BJ)": 60.7, "r²SCAN-D4": 47.5, "LC-ωPBE-D3(BJ)": 64.1, "ωB97M-V in C-PCM": 57.4}, {"member": "GeCl₂(OH)–OGeH₃", "note": "Associative.", "ωB97M-V": 39.9, "PBE0-D3(BJ)": 37.5, "r²SCAN-D4": 25.2, "LC-ωPBE-D3(BJ)": 43.9, "ωB97M-V in C-PCM": 41.1}, {"member": "GeCl₃–OGeH₃", "note": "Associative. Its record lists a doubt.", "ωB97M-V": 41.5, "PBE0-D3(BJ)": 45.9, "r²SCAN-D4": 40.4, "LC-ωPBE-D3(BJ)": 44.2, "ωB97M-V in C-PCM": 49.2}], "agreement": {"margin": 4.0, "all methods": {"on_each_member's_sign": {"agree": 4, "disagree": 0}, "on_each_pair's_order": {"agree": 5, "disagree": 0, "too_close_to_tell": 1}}, "PBE0-D3(BJ) against ωB97M-V": {"on_each_member's_sign": {"agree": 4, "disagree": 0}, "on_each_pair's_order": {"agree": 5, "disagree": 0, "too_close_to_tell": 1}, "mean_difference": -0.375, "mean_absolute_difference_as_percent_of_the_mean_size": 4.7, "mean_absolute_difference_in_changes_between_members_as_percent_of_their_mean_size": 17.0}, "r²SCAN-D4 against ωB97M-V": {"on_each_member's_sign": {"agree": 4, "disagree": 0}, "on_each_pair's_order": {"agree": 5, "disagree": 0, "too_close_to_tell": 1}, "mean_difference": -11.0, "mean_absolute_difference_as_percent_of_the_mean_size": 20.3, "mean_absolute_difference_in_changes_between_members_as_percent_of_their_mean_size": 35.6}, "LC-ωPBE-D3(BJ) against ωB97M-V": {"on_each_member's_sign": {"agree": 4, "disagree": 0}, "on_each_pair's_order": {"agree": 5, "disagree": 0, "too_close_to_tell": 1}, "mean_difference": 3.77, "mean_absolute_difference_as_percent_of_the_mean_size": 7.0, "mean_absolute_difference_in_changes_between_members_as_percent_of_their_mean_size": 14.0}, "ωB97M-V in C-PCM against ωB97M-V": {"on_each_member's_sign": {"agree": 4, "disagree": 0}, "on_each_pair's_order": {"agree": 5, "disagree": 0, "too_close_to_tell": 1}, "mean_difference": -1.8, "mean_absolute_difference_as_percent_of_the_mean_size": 11.5, "mean_absolute_difference_in_changes_between_members_as_percent_of_their_mean_size": 51.6}}}, {"quantity": "the path's highest free energy above the separate reactants at 25 °C, in kJ/mol", "methods_and_checks": ["Each cluster is a free molecule, whose name gives the bond that breaks after a dash, or as atoms 1 and 2 of its SMILES, and one step's rate isn't a film's etch rate. The functionals' values are def2-TZVPD single points by PySCF 2.15.1, in SMD water unless another continuum is named, on B3LYP-D4's structures, which a learned potential proposed, and with B3LYP-D4's vibrations. Any CCSD(T) is Psi4 1.11's DLPNO, with MP2's correction to the basis limit and ωB97M-V's solvation. The separate reactants are the cluster alone, and the etchant with its waters, each at 1 mol/L but for water, which is pure. Every method's barrier is along the path whose top is the lowest found by ωB97M-V, though it may start from a minimum beside that path, and every method's highest free energy is on that same path, which needn't be the lowest by the other methods. These calculations missed their check against measurements. ωB97M-V's barriers are 13 kJ/mol (17%) off on average for molecules in water, and order 49 of 53 clearly different pairs rightly, but its differences are about as far off as the measured ones are large. Against films' etch rates it's 27 kJ/mol (30%) off for Si, Ge and their compounds, and 44 (54%) too low for metals' oxides. It orders only 24 of 35 clear pairs of films rightly, and wrongly makes nitride faster than silica in dilute HF, and Ge slower than Si in H₂O₂."], "members": [{"member": "Ge(OH)₃–OGeH₃", "ωB97M-V": 73.2, "PBE0-D3(BJ)": 71.5, "r²SCAN-D4": 59.9, "LC-ωPBE-D3(BJ)": 80.0, "ωB97M-V in C-PCM": 62.2}, {"member": "GeCl(OH)₂–OGeH₃", "ωB97M-V": 52.3, "PBE0-D3(BJ)": 57.0, "r²SCAN-D4": 33.0, "LC-ωPBE-D3(BJ)": 64.1, "ωB97M-V in C-PCM": 33.5}, {"member": "GeCl₂(OH)–OGeH₃", "ωB97M-V": 31.6, "PBE0-D3(BJ)": 36.7, "r²SCAN-D4": 23.4, "LC-ωPBE-D3(BJ)": 43.9, "ωB97M-V in C-PCM": 21.9}, {"member": "GeCl₃–OGeH₃", "ωB97M-V": 41.5, "PBE0-D3(BJ)": 45.9, "r²SCAN-D4": 40.4, "LC-ωPBE-D3(BJ)": 44.2, "ωB97M-V in C-PCM": 49.2}], "agreement": {"margin": 4.0, "all methods": {"on_each_member's_sign": {"agree": 4, "disagree": 0}, "on_each_pair's_order": {"agree": 4, "disagree": 1, "too_close_to_tell": 1}}, "PBE0-D3(BJ) against ωB97M-V": {"on_each_member's_sign": {"agree": 4, "disagree": 0}, "on_each_pair's_order": {"agree": 6, "disagree": 0}, "mean_difference": 3.12, "mean_absolute_difference_as_percent_of_the_mean_size": 8.0, "mean_absolute_difference_in_changes_between_members_as_percent_of_their_mean_size": 15.3}, "r²SCAN-D4 against ωB97M-V": {"on_each_member's_sign": {"agree": 4, "disagree": 0}, "on_each_pair's_order": {"agree": 5, "disagree": 1}, "mean_difference": -10.5, "mean_absolute_difference_as_percent_of_the_mean_size": 21.1, "mean_absolute_difference_in_changes_between_members_as_percent_of_their_mean_size": 44.0}, "LC-ωPBE-D3(BJ) against ωB97M-V": {"on_each_member's_sign": {"agree": 4, "disagree": 0}, "on_each_pair's_order": {"agree": 5, "disagree": 0, "too_close_to_tell": 1}, "mean_difference": 8.4, "mean_absolute_difference_as_percent_of_the_mean_size": 16.9, "mean_absolute_difference_in_changes_between_members_as_percent_of_their_mean_size": 24.9}, "ωB97M-V in C-PCM against ωB97M-V": {"on_each_member's_sign": {"agree": 4, "disagree": 0}, "on_each_pair's_order": {"agree": 5, "disagree": 1}, "mean_difference": -7.95, "mean_absolute_difference_as_percent_of_the_mean_size": 23.8, "mean_absolute_difference_in_changes_between_members_as_percent_of_their_mean_size": 59.6}}}]}